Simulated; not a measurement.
{"property": "segregation of a dopant, solute or vacancy to a planar fault", "host": "Mo", "host_structure": "bcc", "fault": "top of the slip by 1/2[1 -1 1] on (1 1 0)", "guest": "Pt on a site of Mo", "series": ["Guests on sites of Mo at the top of the slip by 1/2[1 -1 1] on (1 1 0) in bcc Mo"], "definition": "A segregation energy is that of the cell with the guest at a site, less that with it at the reference, 10.1 Å from the fault's middle. A negative one means that the fault binds the guest. The crystal has slipped by 0.50 of the vector, where its energy is highest, so a negative one lowers the barrier to slip.", "method": "r²SCAN, with plane waves and PAW, in a fixed periodic cell of 120 sites, in which the faults lie 22 Å apart and the guest 8.9 Å from its images. The learned potential PET-MAD, which knows no charge, relaxed 15 starts, with the guest or its neighbours pushed off each site. r²SCAN relaxed every atom, from each ideal site, keeping each start's symmetry, with each atomic plane's centre held sideways. The plane waves faded out smoothly about a cutoff of 570 eV, with Gaussian smearing of 0.2 eV, and energies are taken to zero width. It was relaxed on 4×3×1 k-points, and its energy is on 7×6×2 (generalised). The DFT code's search for lower electronic states ran on each final structure, on the coarser mesh, and included magnetic ones. PBEsol and RPBE repeated the main sites as single points on r²SCAN's structures, at 330 and 330 eV. The structures were scaled by 0.993 for PBEsol and 1.008 for RPBE, which brings the pure host to that functional's own volume. There is no spin–orbit coupling, and no vibration or temperature. Neighbours are listed out to 3.33 Å, or to 1.22 times the nearest one's distance if that is more.", "known_errors": "These segregation energies haven't been checked against measurements. Wider or longer cells, or denser k-meshes, moved the energies of ten substitutional solutes in nonmagnetic elemental metals by 0.005 eV (5%) on average, and at most by 0.02. Larger cells weren't tried in compounds. A search with three times the starts and no symmetry changed one of 13 cases drawn at random, none of them an interstitial, by over 0.01 eV. That was Ni in TiN, by 0.06, which can leave its site in several directions. A metal's expansion is an estimate, corrected by the finer mesh's stress and a guessed stiffness, and can differ by 0.05 Å from its relaxed structure's.", "segregation_energy_on_the_site_nearest_the_fault's_middle_eV": {"r2SCAN": -0.982, "PBEsol": -0.951, "RPBE": -0.915}, "agreement": "The methods agree on the sign. They span 0.067, or 7% of their mean size.", "sites": [{"height_ang": -1.21, "segregation_energy_eV": {"r2SCAN": -0.982, "PBEsol": -0.951, "RPBE": -0.915}, "r2SCAN": {"without_the_guest": {"neighbours_ang": "2 Mo at 2.723, 4 Mo at 2.729, 2 Mo at 2.787, 2 Mo at 3.145, 2 Mo at 3.151", "bader_charge_e": -0.01}, "neighbours_ang": "2 Mo at 2.704, 3 Mo at 2.784, 1 Mo at 2.791, 2 Mo at 2.808, 2 Mo at 3.041, 1 Mo at 3.046, 1 Mo at 3.054", "move_off_the_site_ang": 0.07, "bader_charge_e": -1.32, "segregation_on_the_coarser_mesh_eV": -0.983}}, {"height_ang": -3.44, "segregation_energy_eV": {"r2SCAN": -0.253, "PBEsol": -0.23, "RPBE": -0.221}, "r2SCAN": {"without_the_guest": {"neighbours_ang": "4 Mo at 2.723, 4 Mo at 2.729, 4 Mo at 3.146, 2 Mo at 3.151", "bader_charge_e": 0.0}, "neighbours_ang": "2 Mo at 2.777, 3 Mo at 2.783, 1 Mo at 2.787, 2 Mo at 2.811, 2 Mo at 3.010, 2 Mo at 3.099, 2 Mo at 3.135", "move_off_the_site_ang": 0.06, "bader_charge_e": -1.35, "segregation_on_the_coarser_mesh_eV": -0.249}}, {"height_ang": -5.66, "segregation_energy_eV": {"r2SCAN": 0.026}, "r2SCAN": {"without_the_guest": {"neighbours_ang": "2 Mo at 2.723, 6 Mo at 2.729, 2 Mo at 3.146, 4 Mo at 3.152", "bader_charge_e": 0.0}, "neighbours_ang": "4 Mo at 2.782, 3 Mo at 2.786, 1 Mo at 2.790, 2 Mo at 3.086, 2 Mo at 3.094, 2 Mo at 3.099", "move_off_the_site_ang": 0.0, "bader_charge_e": -1.36, "segregation_on_the_coarser_mesh_eV": 0.024}}, {"height_ang": -7.89, "segregation_energy_eV": {"r2SCAN": 0.008}, "r2SCAN": {"without_the_guest": {"neighbours_ang": "8 Mo at 2.729, 6 Mo at 3.151", "bader_charge_e": 0.0}, "neighbours_ang": "5 Mo at 2.782, 3 Mo at 2.791, 2 Mo at 3.088, 3 Mo at 3.095, 1 Mo at 3.100", "move_off_the_site_ang": 0.01, "bader_charge_e": -1.36, "segregation_on_the_coarser_mesh_eV": 0.0}}, {"height_ang": -10.11, "role": "the reference", "stands_at_eV": 0.0, "r2SCAN": {"without_the_guest": {"neighbours_ang": "8 Mo at 2.729, 6 Mo at 3.151", "bader_charge_e": 0.0}, "neighbours_ang": "4 Mo at 2.783, 4 Mo at 2.787, 5 Mo at 3.093, 1 Mo at 3.097", "move_off_the_site_ang": 0.0, "bader_charge_e": -1.36}}], "change_in_the_fault's_energy_for_each_percent_of_those_sites_mJ_per_m2": {"about": "It's an estimate for dilute guests spread at random, with no segregation. One part sums the energies on the 6 atomic planes of Mo nearest the fault, and is uncertain by about 1.1, from the reference alone. The other is from the fault's own stress, as each per cent changes the lattice by −0.007%, taken as alike along all axes.", "r2SCAN": -55.4, "its_parts": {"from_the_sites": -55.2, "from_the_lattice": -0.2}}, "relaxation_volume_at_the_reference_from_the_cell's_pressure_r2SCAN_ang3": -0.3, "clean_fault_r2SCAN": {"energy_mJ_per_m2": 1555, "expansion_along_the_normal_ang": 0.18, "volume_for_each_site_ang3": 15.77}, "perfect_crystal_r2SCAN": {"space_group": "Im-3m (229)", "unstrained_cell_to_which_the_indices_refer": {"a_ang": 3.151, "b_ang": 3.151, "c_ang": 3.151, "alpha": 90.0, "beta": 90.0, "gamma": 90.0}, "bulk_modulus_at_fixed_shape_and_sites_GPa": 272}, "structures_r2SCAN": {"about": "The atoms are those nearest the guest, in Å from it, with z along the fault's normal.", "cell_ang": [[7.277, -5.145, 0.0], [1.819, 10.291, 0.0], [0.455, -1.286, 22.457]], "at_a_height_of_-1.21_ang": ["Pt 0.000 0.000 0.000", "Mo -0.932 -1.312 -2.172", "Mo 0.933 1.315 -2.171", "Mo 2.780 -0.021 0.126", "Mo -2.780 0.019 0.124", "Mo 1.362 -0.025 2.430", "Mo -1.365 0.034 2.434", "Mo -0.941 2.641 0.099", "Mo 0.943 -2.644 0.096", "Mo -1.784 1.263 -2.113", "Mo 1.788 -1.261 -2.113", "Mo -1.758 -2.486 0.072", "Mo 1.760 2.495 0.072", "Mo -0.482 -2.604 2.537", "Mo 0.483 2.612 2.536", "Mo 2.266 -2.527 2.487", "Mo -2.262 2.533 2.496", "Mo 0.002 0.003 -4.371", "Mo 0.008 -3.858 -2.140", "Mo -3.638 -1.280 -2.145", "Mo 3.639 1.284 -2.144", "Mo -0.007 3.861 -2.140", "Mo -3.633 2.580 0.047", "Mo 3.186 2.572 2.484", "Mo -3.180 -2.577 2.486", "Mo 4.100 0.014 2.522", "Mo 0.452 -1.273 4.695", "Mo -0.450 1.276 4.696"], "at_the_reference": ["Pt 0.000 0.000 0.000", "Mo -0.933 2.620 0.003", "Mo 0.929 -2.623 0.002", "Mo 0.929 1.313 2.273", "Mo 2.785 -0.005 0.000", "Mo 0.930 1.313 -2.274", "Mo -0.933 -1.316 2.274", "Mo -0.934 -1.318 -2.273", "Mo -2.788 0.002 0.003", "Mo -1.785 1.261 -2.187", "Mo 1.784 -1.263 -2.188", "Mo 1.783 -1.264 2.190", "Mo 1.787 2.526 0.002", "Mo -1.785 1.261 2.191", "Mo -1.788 -2.528 0.002", "Mo -0.001 -0.001 -4.455", "Mo 3.637 -2.573 0.003", "Mo -0.003 3.858 -2.228", "Mo 3.638 1.284 -2.230", "Mo 3.638 1.284 2.232", "Mo -0.002 3.859 2.231", "Mo -3.640 -1.286 -2.229", "Mo 0.001 -3.861 -2.229", "Mo 0.001 -3.861 2.231", "Mo -3.641 -1.286 2.232", "Mo -0.001 -0.001 4.462"]}, "run_times": ["r²SCAN relaxation of the perfect crystal, in the DFT code (1 atoms): 13 s on 8 vCPUs (AMD EPYC).", "r²SCAN single points of the perfect crystal, in the DFT code (10 atoms): 82 s on 8 vCPUs (AMD EPYC).", "r²SCAN relaxations and single points along a slip, in the DFT code (10 atoms): 1,217 s on 16 vCPUs (AMD EPYC).", "a search of a guest's sites and forms on the learned potential PET-MAD (120 atoms): 74 s on 16 vCPUs (AMD EPYC).", "r²SCAN runs of the wide cell without a guest, in the DFT code, 2 runs (120 atoms): 553 to 1,211 s each on 16 vCPUs (AMD EPYC).", "r²SCAN relaxation and single point of a guest at one site, in the DFT code, 5 runs (120 atoms): 1,509 to 1,908 s each on 32 vCPUs (AMD EPYC).", "PBEsol search for the perfect crystal's volume, in the DFT code (1 atoms): 5 s on 8 vCPUs (AMD EPYC).", "PBEsol single points on r²SCAN's structures, in the DFT code, 3 runs (120 atoms): 596 to 1,122 s each on 16 vCPUs (AMD EPYC).", "RPBE search for the perfect crystal's volume, in the DFT code (1 atoms): 6 s on 8 vCPUs (AMD EPYC).", "RPBE single points on r²SCAN's structures, in the DFT code, 3 runs (120 atoms): 619 to 695 s each on 16 vCPUs (AMD EPYC)."]}